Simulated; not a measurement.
{"formula": "K3OsO4(OH)2", "space_group": "P2_1/m", "property": "magnetic ground state among collinear orders", "method": {"name": "r²SCAN", "program": "dft", "known_error": "On insulators without a U in our tests, it told rightly whether a magnet has a net moment or is an antiferromagnet in 124 of 135, missed measured ordered moments by 0.4 μB on average, and gave an order to 9 of 22 that really have none. Its competing phases and elements may have used any of our builds. Put on one zero, their energies agreed within 0.13 meV per atom in nine of ten, but about one magnetic run in fifty ended in another state."}, "notes": ["The moments are spins alone, and a site's is that within a sphere whose radius is about 0.4 of its atom's shortest bond. That holds only a third to three quarters of a 4d or 5d ion's spin.", "A label such as O4 counts that element's sites, in the structure's order.", "The values with spin–orbit coupling rest on a further run, with no atom moved and the spins started along c. All the others leave it out.", "The magnetic orders were compared without spin–orbit coupling, which is strong on Os, and can change which is lowest."], "caution": "Some of these results are doubtful; see the notes after them.", "structure": {"cell": {"a": 6.399, "b": 9.439, "c": 6.49, "beta": 117.56}, "sites": [["K", "2e", -0.0013, 0.25, 0.065], ["K", "4f", 0.2427, 0.5721, 0.5215], ["Os", "2e", 0.3943, 0.25, 0.8088], ["O", "2e", 0.1472, 0.25, 0.5255], ["O", "2e", 0.5221, 0.25, 0.116], ["O", "4f", 0.1802, 0.0843, 0.8448], ["O", "4f", 0.4279, 0.6121, 0.228], ["H", "4f", 0.2823, 0.0308, 0.9831]], "relaxed_in": "r²SCAN", "starting_structure": "a guess, made by putting other elements into another crystal's structure, and relaxing or resizing it with learned potentials"}, "values": {"magnetic_order": "ferromagnetic", "kind_of_order_is_decided_in_this_method": false, "net_moment_μB_per_formula_unit": 1.0, "magnetisation_T": 0.067, "site_moments_μB": {"Os": 0.36, "O4": 0.14}, "with_spin_orbit": {"sizes_of_spin_moments_μB": {"Os": 0.34}, "net_spin_moment_μB_per_formula_unit": 0.97}, "without_it_on_the_same_k_points": {"sizes_of_spin_moments_μB": {"Os": 0.36}, "net_spin_moment_μB_per_formula_unit": 1.0}, "list_of_orders": [{"order": "spins opposed in none of the Os–Os pairs at 5.21 Å, all at 6.40 Å and all at 6.49 Å", "energy_meV_per_magnetic_atom": -0.7}, {"order": "spins opposed in none of the Os–Os pairs at 5.21 Å, all at 6.40 Å and none at 6.49 Å", "energy_meV_per_magnetic_atom": -0.5}, {"order": "spins opposed in none of the Os–Os pairs at 5.21 Å, none at 6.40 Å and all at 6.49 Å", "energy_meV_per_magnetic_atom": -0.4}, {"order": "spins opposed in half of the Os–Os pairs at 5.21 Å, all at 6.40 Å and none at 6.49 Å", "energy_meV_per_magnetic_atom": -0.1}, {"order": "parallel spins", "energy_meV_per_magnetic_atom": 0}, {"order": "spins opposed in all of the Os–Os pairs at 5.21 Å, all at 6.40 Å and none at 6.49 Å", "energy_meV_per_magnetic_atom": 0.3}]}, "ground_state": {"method": "r²SCAN", "program": "dft", "energy_above_hull_meV_per_atom": 0}, "notes_on_the_results": {"notes": ["By their coarse meshes of k-points, the list's energies can be several meV off.", "The magnetic order is undecided, since the lowest states are too close to rank with confidence. One of them has opposed spins and no net moment, and the values are for another.", "No state is clearly lower than this one, of those found from 13 collinear starts. The list's distances and energies, per Os, are from rougher runs with fewer k-points, on the structure relaxed from parallel spins. With the full k-points, and relaxed only where that promised a gain, the best other state lies 0.7 meV per Os lower. That is so slight that parallel spins are shown by convention. The gap depends on the order: in r²SCAN and on the same k-points, another state, with opposed spins and no net moment, has a gap that is 0.07 eV wider. The list leaves out further states, from −0.1 up.", "Without a U, the gap in r²SCAN of a compound with moments on an open d shell can be several times too narrow."]}}